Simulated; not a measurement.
{"series": "Slip in hexagonal-diamond Ge", "what_changes": "the fault or slip", "about": "These values are gathered from the members' own records, and the series may have further members that aren't given here. A pair of members is compared in the methods that have both. The methods disagree on it if two put it in opposite orders, each by more than any stated margin, and it's otherwise too close to tell if one is within that margin. Signs are counted likewise. A percentage is null where the mean size is within the margin. Agreement between methods doesn't show that they're right.", "quantities": [{"quantity": "the highest energy on the straight path, in mJ/m²", "methods_and_checks": ["r²SCAN relaxed a member in the DFT code, with plane waves and PAW, and any other functional is a single point on that structure, scaled to its own volume but for HSE06 and TASK. The energy of slip hasn't been checked against measurements."], "members": [{"member": "slip by 1/3[-1 -1 2 3] on (1 1 -2 2)", "note": "In HSE06 the DFT code warned of gap_may_close. That is a numerical caution on a cell with little or no gap, and not a finding.", "r2SCAN": 1958.0, "HSE06": 2029.0, "PBEsol": 1743.0, "LDA": 1827.0}, {"member": "slip by 1/3[-1 2 -1 0] on (1 0 -1 0)", "note": "In HSE06 the DFT code warned of gap_may_close. That is a numerical caution on a cell with little or no gap, and not a finding.", "r2SCAN": 1475.0, "HSE06": 1581.0, "PBEsol": 1155.0, "LDA": 1197.0}, {"member": "slip by 1/3[-1 2 -1 0] on (1 0 -1 0), between its closer planes", "note": "In HSE06 the DFT code warned of gap_may_close. That is a numerical caution on a cell with little or no gap, and not a finding.", "r2SCAN": 1952.0, "HSE06": 2045.0, "PBEsol": 1847.0, "LDA": 1913.0}, {"member": "slip by 1/3[1 -1 0 0] on (0 0 0 1), in the glide set", "r2SCAN": 1610.0, "HSE06": 1690.0, "PBEsol": 1439.0, "LDA": 1497.0}, {"member": "slip by 1/3[2 -1 -1 0] on (0 0 0 1), in the shuffle set", "note": "In HSE06 the DFT code warned of gap_may_close. That is a numerical caution on a cell with little or no gap, and not a finding.", "r2SCAN": 1497.0, "HSE06": 1608.0, "PBEsol": 1187.0, "LDA": 1232.0}, {"member": "slip by [0 0 0 1] on (1 0 -1 0)", "note": "In HSE06 the DFT code warned of gap_may_close. That is a numerical caution on a cell with little or no gap, and not a finding.", "r2SCAN": 1260.0, "HSE06": 1338.0, "PBEsol": 1012.0, "LDA": 1054.0}], "agreement": {"margin": 5.0, "all methods": {"on_each_member's_sign": {"agree": 6, "disagree": 0}, "on_each_pair's_order": {"agree": 14, "disagree": 1}}, "HSE06 against r2SCAN": {"on_each_member's_sign": {"agree": 6, "disagree": 0}, "on_each_pair's_order": {"agree": 14, "disagree": 1}, "mean_difference": 89.8, "mean_absolute_difference_as_percent_of_the_mean_size": 5.5, "mean_absolute_difference_in_changes_between_members_as_percent_of_their_mean_size": 5.9}, "PBEsol against r2SCAN": {"on_each_member's_sign": {"agree": 6, "disagree": 0}, "on_each_pair's_order": {"agree": 14, "disagree": 1}, "mean_difference": -228.0, "mean_absolute_difference_as_percent_of_the_mean_size": 14.0, "mean_absolute_difference_in_changes_between_members_as_percent_of_their_mean_size": 30.3}, "LDA against r2SCAN": {"on_each_member's_sign": {"agree": 6, "disagree": 0}, "on_each_pair's_order": {"agree": 14, "disagree": 1}, "mean_difference": -172.0, "mean_absolute_difference_as_percent_of_the_mean_size": 10.6, "mean_absolute_difference_in_changes_between_members_as_percent_of_their_mean_size": 34.3}}}]}